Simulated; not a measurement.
{"material": "Im-3m Nb(100) on Pbca ZnAs(100)", "family": "metals on semiconductors and insulators", "design": {"substrate": "ZnAs", "film": "Nb", "fit": 1}, "method": "One abrupt interface between two stoichiometric slabs in vacuum, at 0 K, with the film strained to the substrate. Indices are on the axes of each space group's standard setting. Each crystal was relaxed beforehand in r²SCAN+rVV10 in VASP. The learned potential PET-MAD ranked its faces and endings, and with D3 chose the arrangement, and but for magnetic metals and some other magnets set the film's thinning and inner displacements and each slab's far face, which DFT holds as they are. r²SCAN+rVV10 in our DFT code (PAW, 480 eV, dipole correction) relaxed up to 6 Å on each side of the interface, and the same atoms of each slab alone, for up to three pairs of endings. The values are those of the pair with the highest work of separation less the cost of its two cuts, which is the potential's less what the bare slabs gain in DFT. Band edges are those of the unstrained bulk crystals in HSE06, plus any spin–orbit shift, lined up by the atoms' potentials in each slab's middle, and followed to the interface along any field there. The spin–orbit shifts of ZnAs are from r²SCAN in VASP.", "check_against_measurements": {"summary": "The barriers were compared with published measurements on 249 pairs, whatever face was measured and with a pair's two barriers related by its measured gap, and were 0.45 eV off for electrons and 0.53 for holes (root mean square), with the largest misses on wide gaps. Their differences between two substrates under one metal beat predicting none, though for electrons only narrowly without the gaps of over 5 eV, but those between two metals on one substrate didn't: they were 0.44 eV off against 0.38, though 70% of those measured at 0.2 eV or more had the right sign. The works were compared with those of 62 pairs, mostly from liquid drops on ceramics or glass and then raised by 28% (the median by which the solid metals' calculated surface energies exceed their liquids' measured surface tensions), and were 0.76 J/m² too high on average, most of all on nitrides, SiC and diamond, and their differences were worse than predicting none (1.04 against 0.54 J/m²). The dipole is unchecked. Where two metals' barriers were calculated to differ by 0.65 eV or more, the measured difference was typically a third of that, so a ranking of metals is the calculation's, and may not hold in real contacts. The 25 electron barriers that were calculated at 0.6 eV or less, with 1.5 eV or more for holes, were 0.5 eV too low on average. About a fifth of the library was added after this comparison: most of its magnets, ordered alloys and semimetals, every crystal of over 24 atoms, and those with Pr, Nd or a noble gas. Eleven electron barriers with those metals, seven of them Cr's, were then 0.77 eV off, or 0.43 without Cr on BN, which was 2.2 eV too low. Three more were stopped unfinished.", "properties": {"electron barrier": {"bar": "missed, with an error in a change of substrate of 0.63 eV, against a bar of 0.40 and 1.31 for predicting no change", "least_change_taken_as_resolved": "0.65 eV"}, "hole barrier": {"bar": "missed, with an error in a change of substrate of 0.80 eV, against a bar of 0.40 and 1.71 for predicting no change", "least_change_taken_as_resolved": "0.8 eV"}}, "failed": {"a barrier's change between two metals on one substrate": "an error of 0.44 eV, against a bar of 0.40 and 0.38 for predicting no change", "work of separation": "an error in a change of 1.04 J/m², against a bar of 0.45 and 0.54 for predicting no change"}}, "known_limit": "Against measurements of liquid metals on crystals with a gap, this method's works of separation did worse than predicting no change. They are those of ideal, clean faces, and can be many times the measured ones, above all on diamond, SiC and nitrides.", "warnings": ["Nothing tests how far the two crystals would react in time, or whether this interface could be grown. Other faces, endings or oxygen contents can give very different values."], "caution": "Some of these results are doubtful; see the notes after them.", "substrate": {"formula": "ZnAs", "space_group": "Pbca", "lattice_lengths_A": [5.661, 7.215, 7.531], "face": "(100)", "cells_in_the_ending": 1, "outer_planes_before_relaxing": "As₂, Zn₂ at 0.6 Å, Zn₂ at 1.0 Å, As₂ at 1.6 Å", "on_the_relaxed_bare_face": "each element's outermost atom lies at a depth of 0.0 Å for As and 1.1 Å for Zn", "hse06_gap_eV": 0.91, "r2scan_rvv10_gap_without_spin_orbit_coupling_eV": 0.78, "spin_orbit_coupling_included": true, "bare_ionisation_energy_eV": 5.19, "bare_electron_affinity_eV": 4.28}, "film": {"formula": "Nb", "space_group": "Im-3m", "lattice_lengths_A": [3.294, 3.294, 3.294], "face": "(100)", "cells_in_the_ending": 1, "outer_planes_before_relaxing": "Nb, Nb at 1.6 Å", "note": "The lattice lengths are the unstrained crystal's, and the bare levels the strained film's.", "bare_work_function_eV": 3.65}, "fit": "5 cells of Nb(100) on 1 of ZnAs(100), with [012] along [010], in 54.3 Å² and 99 atoms; the film is strained by +2.2% and −2.1% in the plane and +0.1% along its normal", "values": {"electron_barrier_eV": 0.69, "hole_barrier_eV": 0.22, "work_of_separation_J_per_m2": 3.28, "shortest_distance_across_A": 2.55, "interface_dipole_eV": -1.32}, "standard_errors": {}, "definitions": {"electron_barrier_eV": "The substrate's conduction edge less the Fermi level.", "hole_barrier_eV": "The Fermi level less the substrate's valence edge.", "work_of_separation_J_per_m2": "The energy to part the interface into two relaxed slabs, with the film still strained.", "shortest_distance_across_A": "The shortest distance between an atom of the substrate and one of the film.", "interface_dipole_eV": "How far joining raises the film's levels against the substrate's, from where a common vacuum level puts them."}, "search": ["the learned potential PET-MAD, with D3's dispersion, relaxed 32 placings, and has a work of separation of 3.46 J/m² for this one", "ZnAs ends, before relaxing and in one cell of its face, in As₂, Zn₂ at 0.6 Å, Zn₂ at 1.0 Å, As₂ at 1.6 Å"], "other_endings": [], "bonding": "shortest distance across 2.55 Å (Nb–As, the film's atom first); contacts within 1.17 times their covalent radii and 0.7 Å of both atoms' shortest: Nb–As 25.8 per nm² at 2.55–3.30 Å, Nb–Zn 23.9 per nm² at 2.67–3.16 Å", "structure": {"cell_A": [[7.215, 0.0, 0.0], [0.0, 7.531, 0.0], [0.0, 0.0, 46.08]], "symbols": "As As Zn Zn Zn Zn As As As As Zn Zn Zn Zn As As As As Zn Zn Zn Zn As As As As Zn Zn Zn Zn As As As As Zn Zn Zn Zn As As As As Zn Zn Zn Zn As As As As Zn Zn Zn Zn As As As As Zn Zn Zn Zn As As Nb Nb Nb Nb Nb Nb Nb Nb Nb Nb Nb Nb Nb Nb Nb Nb Nb Nb Nb Nb Nb Nb Nb Nb Nb Nb Nb Nb Nb Nb Nb Nb Nb Nb Nb", "substrate_atoms": 64, "positions_from_the_learned_potential_A": [[4.18, 4.56, 6.78], [6.65, 0.8, 6.78], [0.92, 2.31, 7.88], [2.69, 6.08, 7.87], [6.12, 4.93, 8.18], [4.72, 1.16, 8.19], [3.15, 3.08, 8.46], [0.46, 6.85, 8.46], [4.13, 6.82, 9.84], [6.7, 3.06, 9.84], [0.83, 0.99, 10.47], [2.78, 4.75, 10.46], [6.38, 6.52, 10.79], [4.44, 2.76, 10.8], [3.08, 0.78, 11.43], [0.54, 4.55, 11.43], [4.14, 4.53, 12.67], [6.68, 0.76, 12.67], [0.84, 2.76, 13.23], [2.77, 6.53, 13.23], [6.38, 4.77, 13.67], [4.44, 1.0, 13.67], [3.07, 3.0, 14.22], [0.53, 6.77, 14.22], [4.14, 6.77, 15.5], [6.68, 3.0, 15.5], [0.84, 1.0, 16.06], [2.77, 4.77, 16.06], [6.38, 6.53, 16.5], [4.44, 2.76, 16.5], [3.07, 0.76, 17.05], [0.53, 4.53, 17.05], [4.14, 4.53, 18.33], [6.68, 0.76, 18.33], [0.84, 2.76, 18.89], [2.77, 6.53, 18.89], [6.38, 4.77, 19.33], [4.44, 1.0, 19.33], [3.07, 3.0, 19.88], [0.53, 6.77, 19.88], [4.14, 6.77, 21.16], [6.68, 3.0, 21.16], [0.84, 1.0, 21.72], [2.77, 4.77, 21.72], [6.38, 6.53, 22.16], [4.44, 2.76, 22.16], [3.07, 0.76, 22.71], [0.53, 4.53, 22.71], [4.07, 4.5, 23.98], [6.67, 0.76, 23.99], [0.89, 2.76, 24.41], [2.76, 6.52, 24.49], [6.27, 4.94, 24.87], [4.49, 0.94, 25.15], [3.06, 2.94, 25.56], [0.56, 6.74, 25.54], [4.23, 6.78, 27.2], [6.5, 3.33, 26.82], [0.64, 1.29, 26.72], [3.22, 4.6, 27.36], [6.44, 7.28, 28.12], [4.62, 2.64, 28.22], [2.18, 1.38, 28.57], [0.71, 4.47, 28.46], [4.16, 0.52, 39.3], [6.33, 7.3, 37.83], [7.05, 2.03, 36.17], [6.33, 7.3, 34.51], [7.01, 2.04, 32.85], [6.38, 7.27, 31.13], [7.03, 2.1, 29.47], [5.6, 5.03, 39.3], [0.55, 4.28, 37.83], [1.28, 6.55, 36.17], [0.55, 4.29, 34.51], [1.25, 6.56, 32.85], [0.48, 4.32, 31.23], [1.41, 6.62, 29.63], [1.27, 6.54, 39.3], [3.44, 5.79, 37.83], [4.16, 0.52, 36.17], [3.44, 5.79, 34.51], [4.2, 0.5, 32.87], [3.45, 5.82, 31.26], [4.25, 0.4, 29.63], [2.72, 3.53, 39.3], [4.88, 2.78, 37.83], [5.61, 5.04, 36.17], [4.88, 2.78, 34.51], [5.61, 5.04, 32.83], [4.92, 2.77, 31.21], [5.4, 5.04, 29.34], [7.05, 2.02, 39.3], [2.0, 1.27, 37.83], [2.72, 3.53, 36.17], [2.0, 1.27, 34.51], [2.72, 3.53, 32.92], [1.98, 1.29, 31.31], [2.71, 3.55, 29.86]], "relaxed_positions_A": [[4.18, 4.56, 6.78], [6.65, 0.8, 6.78], [0.92, 2.31, 7.88], [2.69, 6.08, 7.87], [6.12, 4.93, 8.18], [4.72, 1.16, 8.19], [3.15, 3.08, 8.46], [0.46, 6.85, 8.46], [4.13, 6.82, 9.84], [6.7, 3.06, 9.84], [0.83, 0.99, 10.47], [2.78, 4.75, 10.46], [6.38, 6.52, 10.79], [4.44, 2.76, 10.8], [3.08, 0.78, 11.43], [0.54, 4.55, 11.43], [4.14, 4.53, 12.67], [6.68, 0.76, 12.67], [0.84, 2.76, 13.23], [2.77, 6.53, 13.23], [6.38, 4.77, 13.67], [4.44, 1.0, 13.67], [3.07, 3.0, 14.22], [0.53, 6.77, 14.22], [4.14, 6.77, 15.5], [6.68, 3.0, 15.5], [0.84, 1.0, 16.06], [2.77, 4.77, 16.06], [6.38, 6.53, 16.5], [4.44, 2.76, 16.5], [3.07, 0.76, 17.05], [0.53, 4.53, 17.05], [4.14, 4.53, 18.33], [6.68, 0.76, 18.33], [0.84, 2.76, 18.89], [2.77, 6.53, 18.89], [6.38, 4.77, 19.33], [4.44, 1.0, 19.33], [3.07, 3.0, 19.88], [0.53, 6.77, 19.88], [4.14, 6.77, 21.16], [6.68, 3.0, 21.16], [0.84, 1.0, 21.72], [2.77, 4.77, 21.72], [6.38, 6.53, 22.16], [4.44, 2.76, 22.16], [3.07, 0.76, 22.71], [0.53, 4.53, 22.71], [4.15, 4.46, 24.01], [6.63, 0.76, 23.98], [0.75, 2.85, 24.46], [2.75, 6.44, 24.38], [5.87, 5.25, 25.61], [4.44, 0.97, 25.16], [3.01, 2.95, 25.57], [0.6, 6.74, 25.49], [4.35, 6.68, 27.09], [6.52, 3.18, 26.89], [0.84, 1.27, 26.68], [3.2, 4.56, 27.46], [6.54, 7.26, 28.14], [4.62, 2.56, 28.26], [2.18, 1.26, 28.64], [0.71, 4.45, 28.51], [4.11, 0.5, 39.38], [6.28, 7.28, 37.91], [7.0, 2.01, 36.25], [6.28, 7.28, 34.58], [7.01, 2.0, 32.94], [6.37, 7.23, 31.26], [7.03, 2.06, 29.56], [5.56, 5.02, 39.38], [0.51, 4.27, 37.91], [1.23, 6.53, 36.25], [0.51, 4.27, 34.58], [1.24, 6.52, 32.95], [0.5, 4.25, 31.31], [1.39, 6.53, 29.81], [1.23, 6.52, 39.38], [3.39, 5.78, 37.91], [4.12, 0.51, 36.25], [3.39, 5.78, 34.58], [4.19, 0.46, 32.94], [3.47, 5.73, 31.35], [4.29, 0.26, 29.67], [2.67, 3.51, 39.38], [4.84, 2.76, 37.91], [5.56, 5.02, 36.25], [4.84, 2.76, 34.58], [5.6, 4.98, 32.9], [4.92, 2.69, 31.29], [5.4, 5.0, 29.39], [7.0, 2.01, 39.38], [1.95, 1.26, 37.91], [2.67, 3.52, 36.25], [1.95, 1.26, 34.58], [2.71, 3.47, 32.98], [2.0, 1.2, 31.4], [2.72, 3.47, 29.9]], "largest_force_eV_per_A": 0.065}, "notes_on_the_results": {"warnings": ["The comparison with measurements had no search of the whole zone, and took every spin–orbit shift from r²SCAN, so it doesn't test how the edges of ZnAs are found here."]}, "run_times": ["structure search with the learned potential PET-MAD and D3 (99 atoms): 103 s on 16 vCPUs (Intel Xeon).", "r²SCAN+rVV10 potentials and edges of a bulk crystal in our DFT code (16 atoms): 7 s on 16 vCPUs (AMD EPYC).", "HSE06 band edges of a bulk crystal in our DFT code (16 atoms): 13 s on 16 vCPUs (AMD EPYC).", "r²SCAN+rVV10 relaxation of a slab in our DFT code, 3 runs (35 to 99 atoms): 41 to 534 s each on 16 vCPUs (Intel Xeon).", "r²SCAN+rVV10 single point of a slab in our DFT code, 3 runs (35 to 99 atoms): 37 to 269 s each on 16 vCPUs (AMD EPYC, Intel Xeon).", "HSE06 band edges of ZnAs, at listed points and over the zone, in our DFT code (16 atoms): 15 s on 16 vCPUs (AMD EPYC)."]}